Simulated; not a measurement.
{"material": "Cmcm TiSi₂(021) on Fd-3m La₂Hf₂O₇(110)", "family": "metals on semiconductors and insulators", "design": {"substrate": "La2Hf2O7", "film": "TiSi2 Cmcm", "fit": 1}, "method": "One abrupt interface between two stoichiometric slabs in vacuum, at 0 K, with the film strained to the substrate. Indices are on the axes of each space group's standard setting. Each crystal was relaxed beforehand in r²SCAN+rVV10 in VASP. The learned potential PET-MAD ranked its faces and endings, and with D3 chose the arrangement, and but for magnetic metals and some other magnets set the film's thinning and inner displacements and each slab's far face, which DFT holds as they are. r²SCAN+rVV10 in our DFT code (PAW, 480 eV, dipole correction) relaxed up to 6 Å on each side of the interface, and the same atoms of each slab alone, for up to three pairs of endings. The values are those of the pair with the highest work of separation less the cost of its two cuts, which is the potential's less what the bare slabs gain in DFT. Band edges are those of the unstrained bulk crystals in HSE06, plus any spin–orbit shift from r²SCAN in VASP, lined up by the atoms' potentials in each slab's middle, and followed to the interface along any field there.", "check_against_measurements": {"summary": "The barriers were compared with published measurements on 249 pairs, whatever face was measured and with a pair's two barriers related by its measured gap, and were 0.45 eV off for electrons and 0.53 for holes (root mean square), with the largest misses on wide gaps. Their differences between two substrates under one metal beat predicting none, though for electrons only narrowly without the gaps of over 5 eV, but those between two metals on one substrate didn't: they were 0.44 eV off against 0.38, though 70% of those measured at 0.2 eV or more had the right sign. The works were compared with those of 62 pairs, mostly from liquid drops on ceramics or glass and then raised by 28% (the median by which the solid metals' calculated surface energies exceed their liquids' measured surface tensions), and were 0.76 J/m² too high on average, most of all on nitrides, SiC and diamond, and their differences were worse than predicting none (1.04 against 0.54 J/m²). The dipole is unchecked. Where two metals' barriers were calculated to differ by 0.65 eV or more, the measured difference was typically a third of that, so a ranking of metals is the calculation's, and may not hold in real contacts. The 25 electron barriers that were calculated at 0.6 eV or less, with 1.5 eV or more for holes, were 0.5 eV too low on average. About a fifth of the library was added after this comparison: most of its magnets, ordered alloys and semimetals, every crystal of over 24 atoms, and those with Pr, Nd or a noble gas. Eleven electron barriers with those metals, seven of them Cr's, were then 0.77 eV off, or 0.43 without Cr on BN, which was 2.2 eV too low. Three more were stopped unfinished.", "properties": {"electron barrier": {"bar": "missed, with an error in a change of substrate of 0.63 eV, against a bar of 0.40 and 1.31 for predicting no change", "least_change_taken_as_resolved": "0.65 eV"}, "hole barrier": {"bar": "missed, with an error in a change of substrate of 0.80 eV, against a bar of 0.40 and 1.71 for predicting no change", "least_change_taken_as_resolved": "0.8 eV"}}, "failed": {"a barrier's change between two metals on one substrate": "an error of 0.44 eV, against a bar of 0.40 and 0.38 for predicting no change", "work of separation": "an error in a change of 1.04 J/m², against a bar of 0.45 and 0.54 for predicting no change"}}, "known_limit": "Against measurements of liquid metals on crystals with a gap, this method's works of separation did worse than predicting no change. They are those of ideal, clean faces, and can be many times the measured ones, above all on diamond, SiC and nitrides. Our DFT code often warns that a k-mesh, which is shifted off Γ, lacks the crystal's symmetry. For 107 bulk crystals with that warning, the HSE06 gaps were within 0.1 eV of VASP's. Its effect on the slabs is untested.", "warnings": ["Nothing tests how far the two crystals would react in time, or whether this interface could be grown. Other faces, endings or oxygen contents can give very different values."], "caution": "Some of these results are doubtful; see the notes after them.", "substrate": {"formula": "La2Hf2O7", "space_group": "Fd-3m", "lattice_lengths_A": [10.736, 10.736, 10.736], "face": "(110)", "cells_in_the_ending": 1, "outer_planes_before_relaxing": "O₂, LaHf at 0.3 Å, O₂ at 0.7 Å, La₂Hf₂O₆ at 2.2 Å (the cut goes through a plane of O₄, and leaves it partly filled, with O₂)", "on_the_relaxed_bare_face": "each element's outermost atom lies at a depth of 0.0 Å for O, 0.2 Å for La and 0.3 Å for Hf", "hse06_gap_eV": 5.9, "r2scan_rvv10_gap_without_spin_orbit_coupling_eV": 4.76, "spin_orbit_coupling_included": true, "bare_ionisation_energy_eV": 6.66, "bare_electron_affinity_eV": 0.76}, "film": {"formula": "TiSi2", "space_group": "Cmcm", "lattice_lengths_A": [3.522, 13.501, 3.563], "face": "(021)", "cells_in_the_ending": 1, "outer_planes_before_relaxing": "Si, Si at 0.4 Å, Ti₂ at 1.2 Å, Si at 1.9 Å", "on_the_relaxed_bare_face": "each element's outermost atom lies at a depth of 0.0 Å for Si and 1.0 Å for Ti", "note": "The lattice lengths are the unstrained crystal's, and the bare levels the strained film's.", "bare_work_function_eV": 4.92}, "fit": "6 cells of TiSi₂(021) on 2 of La₂Hf₂O₇(110), with [100] along [001], in 163.0 Å² and 364 atoms; the film is strained by +1.6% and −0.5% in the plane and −0.3% along its normal", "values": {"electron_barrier_eV": 1.94, "hole_barrier_eV": 3.96, "work_of_separation_J_per_m2": 0.85, "shortest_distance_across_A": 1.69, "interface_dipole_eV": 2.21}, "standard_errors": {}, "definitions": {"electron_barrier_eV": "The substrate's conduction edge less the Fermi level.", "hole_barrier_eV": "The Fermi level less the substrate's valence edge.", "work_of_separation_J_per_m2": "The energy to part the interface into two relaxed slabs, with the film still strained.", "shortest_distance_across_A": "The shortest distance between an atom of the substrate and one of the film.", "interface_dipole_eV": "How far joining raises the film's levels against the substrate's, from where a common vacuum level puts them."}, "search": ["the learned potential PET-MAD, with D3's dispersion, relaxed 32 placings, and has a work of separation of 0.94 J/m² for this one", "La₂Hf₂O₇ ends, before relaxing and in one cell of its face, in O₂, LaHf at 0.3 Å, O₂ at 0.7 Å, La₂Hf₂O₆ at 2.2 Å (the cut goes through a plane of O₄, and leaves it partly filled, with O₂)", "TiSi₂ ends, before relaxing and in one cell of its face, in Si, Si at 0.4 Å, Ti₂ at 1.2 Å, Si at 1.9 Å"], "other_endings": [], "bonding": "shortest distance across 1.69 Å (Si–O, the film's atom first); contacts within 1.17 times their covalent radii and 0.7 Å of both atoms' shortest: Si–O 3.1 per nm² at 1.69–1.88 Å, Si–Hf 1.2 per nm² at 2.92–3.10 Å, Si–La 2.5 per nm² at 3.09–3.67 Å, Ti–La 1.8 per nm² at 3.19–3.76 Å, Ti–Hf 1.2 per nm² at 3.30–3.40 Å", "structure": {"cell_A": [[0.0, 10.736, 0.0], [-15.183, 0.0, 0.0], [0.0, 0.0, 46.08]], "symbols": "O O La Hf O O La La Hf Hf O O O O O O O O O O La La Hf Hf O O O O La La Hf Hf O O O O O O O O O O La La Hf Hf O O O O La La Hf Hf O O O O O O O O O O La La Hf Hf O O O O La La Hf Hf O O O O O O O O O O La La Hf Hf O O O O La La Hf Hf O O O O O O O O La Hf O O O O La Hf O O La La Hf Hf O O O O O O O O O O La La Hf Hf O O O O La La Hf Hf O O O O O O O O O O La La Hf Hf O O O O La La Hf Hf O O O O O O O O O O La La Hf Hf O O O O La La Hf Hf O O O O O O O O O O La La Hf Hf O O O O La La Hf Hf O O O O O O O O La Hf O O Si Si Ti Ti Si Si Si Si Ti Ti Si Si Si Si Ti Ti Si Si Si Si Ti Ti Si Si Si Si Ti Ti Si Si Si Si Ti Ti Si Si Si Si Ti Ti Si Si Si Si Ti Ti Si Si Si Si Ti Ti Si Si Si Si Ti Ti Si Si Si Si Ti Ti Si Si Si Si Ti Ti Si Si Si Si Ti Ti Si Si Si Si Ti Ti Si Si Si Si Ti Ti Si Si Si Si Ti Ti Si Si Si Si Ti Ti Si Si Si Si Ti Ti Si Si Si Si Ti Ti Si Si Si Si Ti Ti Si Si Si Si Ti Ti Si Si Si Si Ti Ti Si Si Si Si Ti Ti Si Si Si Si Ti Ti Si Si", "substrate_atoms": 220, "positions_from_the_learned_potential_A": [[-1.69, 8.11, 6.71], [-5.9, 8.11, 6.71], [-3.8, 9.57, 6.92], [-0.0, 9.23, 7.05], [-6.12, 0.01, 7.27], [-1.47, 0.01, 7.26], [-5.67, 6.7, 8.68], [-1.92, 6.7, 8.68], [-5.79, 1.2, 8.87], [-1.8, 1.2, 8.87], [-3.8, 8.3, 8.73], [-15.18, 5.51, 8.81], [-15.18, 2.12, 8.8], [-3.8, 0.72, 8.54], [-15.18, 8.55, 8.86], [-3.8, 5.18, 8.79], [-6.01, 10.7, 10.37], [-5.34, 2.7, 10.23], [-2.26, 2.7, 10.23], [-1.58, 10.7, 10.37], [-0.0, 4.04, 10.53], [-3.8, 9.26, 10.77], [-7.59, 9.32, 10.76], [-3.8, 4.1, 10.56], [-1.58, 8.07, 11.04], [-2.24, 5.36, 11.06], [-5.36, 5.36, 11.05], [-6.01, 8.07, 11.04], [-1.9, 1.34, 12.58], [-5.69, 1.34, 12.58], [-1.9, 6.71, 12.58], [-5.69, 6.71, 12.58], [-0.0, 2.68, 12.58], [-3.8, 10.74, 12.58], [-3.8, 7.57, 12.58], [-7.59, 5.85, 12.58], [-3.8, 3.16, 12.58], [-7.59, 10.26, 12.58], [-2.24, 5.37, 14.14], [-1.56, 8.05, 14.14], [-6.03, 8.05, 14.14], [-5.35, 5.37, 14.14], [-3.8, 9.39, 14.48], [-7.59, 4.03, 14.48], [-3.8, 4.03, 14.48], [-7.59, 9.39, 14.48], [-5.35, 2.68, 14.82], [-6.03, 10.74, 14.82], [-1.56, 10.74, 14.82], [-2.24, 2.68, 14.82], [-5.69, 6.71, 16.37], [-1.9, 6.71, 16.37], [-5.69, 1.34, 16.37], [-1.9, 1.34, 16.37], [-3.8, 8.05, 16.37], [-7.59, 5.37, 16.37], [-7.59, 2.2, 16.37], [-3.8, 0.48, 16.37], [-7.59, 8.53, 16.37], [-3.8, 4.89, 16.37], [-6.03, 0.0, 17.93], [-5.35, 2.68, 17.93], [-2.24, 2.68, 17.93], [-1.56, 0.0, 17.93], [-7.59, 4.03, 18.27], [-3.8, 9.39, 18.27], [-7.59, 9.39, 18.27], [-3.8, 4.03, 18.27], [-1.56, 8.05, 18.61], [-2.24, 5.37, 18.61], [-5.35, 5.37, 18.61], [-6.03, 8.05, 18.61], [-1.92, 1.39, 20.11], [-5.68, 1.4, 20.11], [-1.88, 6.68, 20.14], [-5.71, 6.68, 20.15], [-7.59, 2.71, 20.21], [-3.82, 0.01, 20.18], [-3.8, 7.56, 20.18], [-7.59, 5.86, 20.15], [-3.8, 3.18, 20.2], [-7.55, 10.25, 20.21], [-2.21, 5.35, 21.69], [-1.56, 8.05, 21.7], [-6.04, 8.04, 21.76], [-5.36, 5.36, 21.7], [-3.79, 9.22, 21.95], [-7.61, 4.14, 22.17], [-3.78, 4.12, 22.18], [-7.6, 9.32, 22.06], [-5.33, 2.73, 22.5], [-5.99, 10.69, 22.54], [-1.62, 10.72, 22.34], [-2.23, 2.71, 22.5], [-5.64, 6.68, 24.08], [-1.89, 6.63, 23.96], [-5.76, 1.36, 23.86], [-1.81, 1.23, 23.84], [-3.74, 8.22, 24.0], [-7.61, 5.57, 23.93], [-7.6, 2.21, 23.92], [-3.78, 0.9, 24.33], [-7.65, 8.66, 24.04], [-3.8, 5.16, 23.94], [-6.15, 0.45, 25.76], [-1.45, 10.47, 25.2], [-3.63, 9.7, 25.81], [-7.6, 9.58, 25.83], [-1.63, 7.72, 26.25], [-5.85, 8.37, 25.99], [-9.28, 8.11, 6.71], [-13.5, 8.11, 6.71], [-11.39, 9.57, 6.92], [-7.59, 9.23, 7.05], [-13.71, 0.01, 7.27], [-9.07, 0.01, 7.26], [-13.26, 6.7, 8.68], [-9.52, 6.7, 8.68], [-13.38, 1.2, 8.87], [-9.4, 1.2, 8.87], [-11.39, 8.3, 8.73], [-7.59, 5.51, 8.81], [-7.59, 2.12, 8.8], [-11.39, 0.72, 8.54], [-7.59, 8.55, 8.86], [-11.39, 5.18, 8.79], [-13.6, 10.7, 10.37], [-12.93, 2.7, 10.23], [-9.85, 2.7, 10.23], [-9.17, 10.7, 10.37], [-7.59, 4.04, 10.53], [-11.39, 9.26, 10.77], [-0.0, 9.32, 10.76], [-11.39, 4.1, 10.56], [-9.17, 8.07, 11.04], [-9.83, 5.36, 11.06], [-12.95, 5.36, 11.05], [-13.6, 8.07, 11.04], [-9.49, 1.34, 12.58], [-13.29, 1.34, 12.58], [-9.49, 6.71, 12.58], [-13.29, 6.71, 12.58], [-7.59, 2.68, 12.58], [-11.39, 10.74, 12.58], [-11.39, 7.57, 12.58], [0.0, 5.85, 12.58], [-11.39, 3.16, 12.58], [0.0, 10.26, 12.58], [-9.83, 5.37, 14.14], [-9.15, 8.05, 14.14], [-13.63, 8.05, 14.14], [-12.95, 5.37, 14.14], [-11.39, 9.39, 14.48], [0.0, 4.03, 14.48], [-11.39, 4.03, 14.48], [0.0, 9.39, 14.48], [-12.95, 2.68, 14.82], [-13.63, 10.74, 14.82], [-9.15, 10.74, 14.82], [-9.83, 2.68, 14.82], [-13.29, 6.71, 16.37], [-9.49, 6.71, 16.37], [-13.29, 1.34, 16.37], [-9.49, 1.34, 16.37], [-11.39, 8.05, 16.37], [0.0, 5.37, 16.37], [0.0, 2.2, 16.37], [-11.39, 0.48, 16.37], [0.0, 8.53, 16.37], [-11.39, 4.89, 16.37], [-13.63, 0.0, 17.93], [-12.95, 2.68, 17.93], [-9.83, 2.68, 17.93], [-9.15, 0.0, 17.93], [0.0, 4.03, 18.27], [-11.39, 9.39, 18.27], [0.0, 9.39, 18.27], [-11.39, 4.03, 18.27], [-9.15, 8.05, 18.61], [-9.83, 5.37, 18.61], [-12.95, 5.37, 18.61], [-13.63, 8.05, 18.61], [-9.52, 1.41, 20.11], [-13.26, 1.38, 20.12], [-9.48, 6.68, 20.16], [-13.3, 6.68, 20.13], [-0.0, 2.68, 20.18], [-11.38, 10.72, 20.18], [-11.39, 7.56, 20.18], [-15.18, 5.86, 20.13], [-11.4, 3.17, 20.19], [-0.0, 10.23, 20.19], [-9.83, 5.36, 21.68], [-9.14, 8.06, 21.71], [-13.62, 8.04, 21.71], [-12.96, 5.34, 21.67], [-11.34, 9.19, 21.97], [-15.17, 3.99, 22.21], [-11.39, 4.1, 22.16], [-15.18, 9.32, 22.04], [-12.95, 2.7, 22.48], [-13.56, 10.7, 22.35], [-9.23, 10.73, 22.36], [-9.81, 2.76, 22.38], [-13.25, 6.67, 23.88], [-9.56, 6.61, 24.32], [-13.36, 1.22, 23.85], [-9.41, 1.34, 23.76], [-11.31, 8.26, 24.1], [-15.16, 5.43, 23.9], [-15.17, 2.09, 24.02], [-11.38, 1.05, 24.31], [-0.03, 8.44, 23.94], [-11.36, 5.15, 23.92], [-13.62, 10.4, 25.19], [-9.08, 0.07, 25.3], [-11.24, 9.87, 25.81], [-15.16, 9.2, 25.82], [-9.23, 8.3, 26.36], [-13.83, 7.5, 26.06], [-10.73, 4.9, 39.37], [-7.25, 4.9, 38.99], [-12.31, 3.11, 38.33], [-9.11, 3.11, 38.1], [-6.53, 3.11, 37.5], [-10.94, 4.9, 37.07], [-8.7, 4.9, 36.29], [-13.25, 3.11, 35.88], [-10.7, 3.11, 35.22], [-7.42, 3.11, 34.95], [-12.47, 4.9, 34.33], [-9.36, 4.9, 33.97], [-7.14, 4.9, 33.13], [-11.63, 3.12, 32.77], [-9.09, 3.12, 32.12], [-5.81, 3.1, 31.85], [-10.86, 4.89, 31.19], [-7.77, 4.86, 30.8], [-13.16, 3.14, 30.0], [-9.98, 3.15, 29.52], [-7.4, 3.06, 28.92], [-11.85, 4.99, 28.7], [-9.29, 4.94, 27.99], [-5.8, 4.92, 27.65], [-3.13, 6.69, 39.37], [-14.85, 6.69, 38.99], [-4.72, 4.9, 38.33], [-1.52, 4.9, 38.1], [-14.12, 4.9, 37.5], [-3.35, 6.69, 37.07], [-1.11, 6.69, 36.29], [-5.66, 4.9, 35.88], [-3.11, 4.9, 35.22], [-15.01, 4.9, 34.95], [-4.87, 6.69, 34.33], [-1.77, 6.69, 33.97], [-14.73, 6.69, 33.13], [-4.05, 4.89, 32.77], [-1.5, 4.89, 32.13], [-13.41, 4.9, 31.87], [-3.24, 6.65, 31.21], [-0.23, 6.67, 30.81], [-5.55, 4.87, 29.97], [-2.39, 4.89, 29.45], [-14.99, 4.94, 28.94], [-4.19, 6.71, 28.81], [-1.58, 7.01, 27.84], [-13.42, 6.87, 27.57], [-10.73, 8.48, 39.37], [-7.25, 8.48, 38.99], [-12.31, 6.69, 38.33], [-9.11, 6.69, 38.1], [-6.53, 6.69, 37.5], [-10.94, 8.48, 37.07], [-8.7, 8.48, 36.29], [-13.25, 6.69, 35.88], [-10.7, 6.69, 35.22], [-7.42, 6.69, 34.95], [-12.47, 8.48, 34.33], [-9.36, 8.48, 33.97], [-7.14, 8.48, 33.13], [-11.63, 6.68, 32.76], [-9.08, 6.66, 32.13], [-5.8, 6.66, 31.88], [-10.83, 8.48, 31.24], [-7.79, 8.45, 30.83], [-13.2, 6.7, 30.03], [-10.0, 6.65, 29.57], [-7.39, 6.65, 29.06], [-11.83, 8.47, 28.93], [-9.19, 8.41, 28.09], [-5.75, 8.42, 27.72], [-3.13, 10.27, 39.37], [-14.85, 10.27, 38.99], [-4.72, 8.48, 38.33], [-1.52, 8.48, 38.1], [-14.12, 8.48, 37.5], [-3.35, 10.27, 37.07], [-1.11, 10.27, 36.29], [-5.66, 8.48, 35.88], [-3.11, 8.48, 35.22], [-15.01, 8.48, 34.95], [-4.87, 10.27, 34.33], [-1.77, 10.27, 33.97], [-14.73, 10.27, 33.13], [-4.04, 8.46, 32.77], [-1.48, 8.47, 32.16], [-13.4, 8.46, 31.9], [-3.24, 10.27, 31.27], [-0.22, 10.31, 30.85], [-5.55, 8.45, 30.11], [-2.39, 8.46, 29.65], [-14.98, 8.55, 29.17], [-4.2, 10.24, 28.92], [-1.64, 10.26, 28.26], [-13.45, 10.27, 27.9], [-10.73, 1.32, 39.37], [-7.25, 1.32, 38.99], [-12.31, 10.27, 38.33], [-9.11, 10.27, 38.1], [-6.53, 10.27, 37.5], [-10.94, 1.32, 37.07], [-8.7, 1.32, 36.29], [-13.25, 10.27, 35.88], [-10.7, 10.27, 35.22], [-7.42, 10.27, 34.95], [-12.47, 1.32, 34.33], [-9.36, 1.32, 33.97], [-7.14, 1.32, 33.13], [-11.63, 10.28, 32.78], [-9.08, 10.27, 32.14], [-5.82, 10.28, 31.88], [-10.83, 1.34, 31.21], [-7.8, 1.32, 30.79], [-13.12, 10.29, 30.17], [-9.99, 10.27, 29.56], [-7.4, 10.19, 29.07], [-11.81, 1.32, 28.8], [-9.29, 1.3, 28.06], [-5.83, 1.02, 27.48], [-3.13, 3.11, 39.37], [-14.85, 3.11, 38.99], [-4.72, 1.32, 38.33], [-1.52, 1.32, 38.1], [-14.12, 1.32, 37.5], [-3.35, 3.11, 37.07], [-1.11, 3.11, 36.29], [-5.66, 1.32, 35.88], [-3.11, 1.32, 35.22], [-15.01, 1.32, 34.95], [-4.87, 3.11, 34.33], [-1.77, 3.11, 33.97], [-14.73, 3.11, 33.13], [-4.05, 1.34, 32.76], [-1.49, 1.35, 32.15], [-13.4, 1.36, 31.89], [-3.26, 3.15, 31.16], [-0.2, 3.15, 30.8], [-5.61, 1.3, 29.98], [-2.42, 1.35, 29.62], [-15.01, 1.34, 29.05], [-4.25, 3.02, 28.67], [-1.7, 3.04, 28.01], [-13.42, 3.1, 27.68]], "relaxed_positions_A": [[-1.69, 8.11, 6.71], [-5.9, 8.11, 6.71], [-3.8, 9.57, 6.92], [-0.0, 9.23, 7.05], [-6.12, 0.01, 7.27], [-1.47, 0.01, 7.26], [-5.67, 6.7, 8.68], [-1.92, 6.7, 8.68], [-5.79, 1.2, 8.87], [-1.8, 1.2, 8.87], [-3.8, 8.3, 8.73], [-15.18, 5.51, 8.81], [-15.18, 2.12, 8.8], [-3.8, 0.72, 8.54], [-15.18, 8.55, 8.86], [-3.8, 5.18, 8.79], [-6.01, 10.7, 10.37], [-5.34, 2.7, 10.23], [-2.26, 2.7, 10.23], [-1.58, 10.7, 10.37], [-0.0, 4.04, 10.53], [-3.8, 9.26, 10.77], [-7.59, 9.32, 10.76], [-3.8, 4.1, 10.56], [-1.58, 8.07, 11.04], [-2.24, 5.36, 11.06], [-5.36, 5.36, 11.05], [-6.01, 8.07, 11.04], [-1.9, 1.34, 12.58], [-5.69, 1.34, 12.58], [-1.9, 6.71, 12.58], [-5.69, 6.71, 12.58], [0.0, 2.68, 12.58], [-3.8, 10.74, 12.58], [-3.8, 7.57, 12.58], [-7.59, 5.85, 12.58], [-3.8, 3.16, 12.58], [-7.59, 10.26, 12.58], [-2.24, 5.37, 14.14], [-1.56, 8.05, 14.14], [-6.03, 8.05, 14.14], [-5.35, 5.37, 14.14], [-3.8, 9.39, 14.48], [-7.59, 4.03, 14.48], [-3.8, 4.03, 14.48], [-7.59, 9.39, 14.48], [-5.35, 2.68, 14.82], [-6.03, 10.74, 14.82], [-1.56, 10.74, 14.82], [-2.24, 2.68, 14.82], [-5.69, 6.71, 16.37], [-1.9, 6.71, 16.37], [-5.69, 1.34, 16.37], [-1.9, 1.34, 16.37], [-3.8, 8.05, 16.37], [-7.59, 5.37, 16.37], [-7.59, 2.2, 16.37], [-3.8, 0.48, 16.37], [-7.59, 8.53, 16.37], [-3.8, 4.89, 16.37], [-6.03, 0.0, 17.93], [-5.35, 2.68, 17.93], [-2.24, 2.68, 17.93], [-1.56, 0.0, 17.93], [-7.59, 4.03, 18.27], [-3.8, 9.39, 18.27], [-7.59, 9.39, 18.27], [-3.8, 4.03, 18.27], [-1.56, 8.05, 18.61], [-2.24, 5.37, 18.61], [-5.35, 5.37, 18.61], [-6.03, 8.05, 18.61], [-1.92, 1.39, 20.14], [-5.69, 1.41, 20.15], [-1.88, 6.67, 20.15], [-5.71, 6.68, 20.16], [-7.6, 2.73, 20.21], [-3.81, 0.01, 20.17], [-3.8, 7.57, 20.17], [-7.59, 5.86, 20.15], [-3.8, 3.19, 20.19], [-7.54, 10.28, 20.2], [-2.23, 5.35, 21.7], [-1.56, 8.04, 21.7], [-6.03, 8.05, 21.75], [-5.38, 5.37, 21.71], [-3.78, 9.23, 21.97], [-7.66, 4.16, 22.18], [-3.79, 4.12, 22.18], [-7.59, 9.34, 22.06], [-5.35, 2.74, 22.46], [-5.98, 10.74, 22.49], [-1.61, 10.72, 22.34], [-2.24, 2.7, 22.48], [-5.69, 6.71, 24.05], [-1.92, 6.61, 24.0], [-5.76, 1.38, 23.84], [-1.81, 1.23, 23.84], [-3.77, 8.21, 24.01], [-7.69, 5.61, 23.95], [-7.6, 2.23, 23.91], [-3.8, 0.9, 24.26], [-7.58, 8.72, 24.04], [-3.84, 5.16, 23.93], [-6.13, 0.43, 25.73], [-1.48, 10.44, 25.17], [-3.68, 9.73, 25.81], [-7.58, 9.59, 25.83], [-1.64, 7.65, 26.26], [-5.86, 8.34, 26.03], [-9.28, 8.11, 6.71], [-13.5, 8.11, 6.71], [-11.39, 9.57, 6.92], [-7.59, 9.23, 7.05], [-13.71, 0.01, 7.27], [-9.07, 0.01, 7.26], [-13.26, 6.7, 8.68], [-9.52, 6.7, 8.68], [-13.38, 1.2, 8.87], [-9.4, 1.2, 8.87], [-11.39, 8.3, 8.73], [-7.59, 5.51, 8.81], [-7.59, 2.12, 8.8], [-11.39, 0.72, 8.54], [-7.59, 8.55, 8.86], [-11.39, 5.18, 8.79], [-13.6, 10.7, 10.37], [-12.93, 2.7, 10.23], [-9.85, 2.7, 10.23], [-9.17, 10.7, 10.37], [-7.59, 4.04, 10.53], [-11.39, 9.26, 10.77], [-0.0, 9.32, 10.76], [-11.39, 4.1, 10.56], [-9.17, 8.07, 11.04], [-9.83, 5.36, 11.06], [-12.95, 5.36, 11.05], [-13.6, 8.07, 11.04], [-9.49, 1.34, 12.58], [-13.29, 1.34, 12.58], [-9.49, 6.71, 12.58], [-13.29, 6.71, 12.58], [-7.59, 2.68, 12.58], [-11.39, 10.74, 12.58], [-11.39, 7.57, 12.58], [0.0, 5.85, 12.58], [-11.39, 3.16, 12.58], [0.0, 10.26, 12.58], [-9.83, 5.37, 14.14], [-9.15, 8.05, 14.14], [-13.63, 8.05, 14.14], [-12.95, 5.37, 14.14], [-11.39, 9.39, 14.48], [0.0, 4.03, 14.48], [-11.39, 4.03, 14.48], [0.0, 9.39, 14.48], [-12.95, 2.68, 14.82], [-13.63, 10.74, 14.82], [-9.15, 10.74, 14.82], [-9.83, 2.68, 14.82], [-13.29, 6.71, 16.37], [-9.49, 6.71, 16.37], [-13.29, 1.34, 16.37], [-9.49, 1.34, 16.37], [-11.39, 8.05, 16.37], [0.0, 5.37, 16.37], [0.0, 2.2, 16.37], [-11.39, 0.48, 16.37], [0.0, 8.53, 16.37], [-11.39, 4.89, 16.37], [-13.63, 0.0, 17.93], [-12.95, 2.68, 17.93], [-9.83, 2.68, 17.93], [-9.15, 0.0, 17.93], [0.0, 4.03, 18.27], [-11.39, 9.39, 18.27], [0.0, 9.39, 18.27], [-11.39, 4.03, 18.27], [-9.15, 8.05, 18.61], [-9.83, 5.37, 18.61], [-12.95, 5.37, 18.61], [-13.63, 8.05, 18.61], [-9.51, 1.39, 20.14], [-13.25, 1.36, 20.17], [-9.48, 6.68, 20.17], [-13.3, 6.68, 20.15], [0.0, 2.67, 20.18], [-11.37, 10.69, 20.21], [-11.39, 7.56, 20.18], [-15.18, 5.87, 20.12], [-11.42, 3.16, 20.18], [0.0, 10.22, 20.19], [-9.87, 5.33, 21.64], [-9.11, 8.11, 21.61], [-13.61, 8.03, 21.73], [-12.97, 5.34, 21.69], [-11.29, 9.15, 22.02], [-15.18, 3.96, 22.22], [-11.41, 4.09, 22.16], [-15.18, 9.31, 22.05], [-12.96, 2.66, 22.46], [-13.57, 10.69, 22.37], [-9.21, 10.74, 22.37], [-9.82, 2.74, 22.37], [-13.27, 6.65, 23.91], [-9.65, 6.41, 24.72], [-13.37, 1.19, 23.87], [-9.41, 1.35, 23.77], [-11.26, 8.16, 24.16], [-15.18, 5.43, 23.88], [-15.18, 2.07, 24.01], [-11.38, 0.98, 24.26], [-0.04, 8.43, 23.94], [-11.39, 5.07, 23.97], [-13.64, 10.39, 25.22], [-9.06, 0.06, 25.29], [-11.2, 9.86, 25.83], [-15.2, 9.17, 25.82], [-9.19, 8.31, 26.4], [-13.88, 7.47, 26.09], [-10.74, 4.92, 39.41], [-7.27, 4.92, 39.03], [-12.33, 3.13, 38.37], [-9.13, 3.13, 38.13], [-6.54, 3.13, 37.54], [-10.96, 4.92, 37.1], [-8.72, 4.92, 36.32], [-13.27, 3.13, 35.91], [-10.71, 3.13, 35.25], [-7.44, 3.13, 34.98], [-12.48, 4.92, 34.36], [-9.38, 4.92, 34.0], [-7.15, 4.92, 33.17], [-11.64, 3.14, 32.76], [-9.07, 3.13, 32.13], [-5.82, 3.12, 31.85], [-10.84, 4.91, 31.18], [-7.75, 4.88, 30.82], [-13.14, 3.16, 30.0], [-9.97, 3.17, 29.47], [-7.37, 3.08, 28.93], [-11.81, 5.0, 28.7], [-9.22, 4.95, 27.96], [-5.84, 4.94, 27.69], [-3.15, 6.71, 39.41], [-14.86, 6.71, 39.03], [-4.74, 4.92, 38.37], [-1.54, 4.92, 38.13], [-14.13, 4.92, 37.54], [-3.37, 6.71, 37.1], [-1.12, 6.71, 36.32], [-5.68, 4.92, 35.91], [-3.12, 4.92, 35.25], [-15.03, 4.92, 34.98], [-4.89, 6.71, 34.36], [-1.79, 6.71, 34.0], [-14.74, 6.7, 33.17], [-4.04, 4.91, 32.75], [-1.48, 4.91, 32.15], [-13.41, 4.92, 31.87], [-3.2, 6.67, 31.18], [-0.21, 6.69, 30.83], [-5.53, 4.88, 29.99], [-2.34, 4.95, 29.29], [-14.95, 4.95, 28.95], [-4.18, 6.73, 28.81], [-1.54, 7.0, 27.87], [-13.4, 6.9, 27.6], [-10.74, 8.5, 39.41], [-7.27, 8.5, 39.03], [-12.33, 6.71, 38.37], [-9.13, 6.71, 38.13], [-6.54, 6.71, 37.54], [-10.96, 8.5, 37.1], [-8.72, 8.5, 36.32], [-13.27, 6.71, 35.91], [-10.71, 6.71, 35.25], [-7.44, 6.71, 34.98], [-12.48, 8.5, 34.36], [-9.38, 8.5, 34.0], [-7.15, 8.49, 33.17], [-11.63, 6.7, 32.76], [-9.06, 6.69, 32.14], [-5.8, 6.67, 31.87], [-10.79, 8.49, 31.23], [-7.76, 8.47, 30.86], [-13.2, 6.71, 30.0], [-9.98, 6.67, 29.52], [-7.35, 6.68, 29.08], [-11.82, 8.49, 28.93], [-9.15, 8.45, 28.13], [-5.77, 8.43, 27.75], [-3.15, 10.29, 39.41], [-14.86, 10.29, 39.03], [-4.74, 8.5, 38.37], [-1.54, 8.5, 38.13], [-14.13, 8.5, 37.54], [-3.37, 10.29, 37.1], [-1.12, 10.29, 36.32], [-5.68, 8.5, 35.91], [-3.12, 8.5, 35.25], [-15.03, 8.49, 34.98], [-4.89, 10.29, 34.36], [-1.79, 10.29, 34.0], [-14.74, 10.28, 33.17], [-4.04, 8.48, 32.77], [-1.46, 8.5, 32.18], [-13.4, 8.48, 31.89], [-3.22, 10.3, 31.27], [-0.2, 10.32, 30.88], [-5.53, 8.47, 30.11], [-2.38, 8.47, 29.61], [-14.96, 8.57, 29.16], [-4.18, 10.25, 28.92], [-1.61, 10.29, 28.24], [-13.47, 10.29, 27.89], [-10.74, 1.34, 39.41], [-7.27, 1.34, 39.03], [-12.33, 10.29, 38.37], [-9.13, 10.28, 38.13], [-6.54, 10.29, 37.54], [-10.96, 1.34, 37.1], [-8.72, 1.34, 36.32], [-13.27, 10.29, 35.91], [-10.71, 10.29, 35.25], [-7.44, 10.28, 34.98], [-12.48, 1.34, 34.36], [-9.38, 1.34, 34.0], [-7.15, 1.34, 33.17], [-11.63, 10.3, 32.77], [-9.05, 10.29, 32.16], [-5.81, 10.3, 31.88], [-10.81, 1.36, 31.2], [-7.78, 1.34, 30.81], [-13.12, 10.32, 30.15], [-9.99, 10.29, 29.5], [-7.38, 10.21, 29.06], [-11.79, 1.36, 28.8], [-9.26, 1.34, 28.03], [-5.85, 1.01, 27.5], [-3.15, 3.13, 39.41], [-14.86, 3.13, 39.03], [-4.74, 1.34, 38.37], [-1.54, 1.34, 38.13], [-14.13, 1.34, 37.54], [-3.37, 3.13, 37.1], [-1.12, 3.13, 36.32], [-5.68, 1.34, 35.91], [-3.12, 1.34, 35.25], [-15.03, 1.34, 34.98], [-4.89, 3.13, 34.36], [-1.79, 3.13, 34.0], [-14.74, 3.13, 33.17], [-4.05, 1.37, 32.75], [-1.48, 1.36, 32.16], [-13.4, 1.38, 31.89], [-3.23, 3.16, 31.15], [-0.19, 3.17, 30.82], [-5.59, 1.32, 29.95], [-2.39, 1.39, 29.57], [-14.97, 1.37, 29.08], [-4.21, 3.06, 28.67], [-1.65, 3.05, 27.95], [-13.44, 3.14, 27.69]], "largest_force_eV_per_A": 0.074}, "notes_on_the_results": {"warnings": ["La₂Hf₂O₇'s bare levels, and so the dipole, are those of its partly filled plane, and may be far from a real surface's. So may the line-up, where the crystals hardly bond."]}, "run_times": ["structure search with the learned potential PET-MAD and D3 (364 atoms): 1,049 s on 16 vCPUs (AMD EPYC).", "r²SCAN+rVV10 potentials and edges of a bulk crystal in our DFT code (22 atoms): 9 s on 16 vCPUs (AMD EPYC).", "HSE06 band edges of a bulk crystal in our DFT code (22 atoms): 20 s on 60 vCPUs (AMD EPYC).", "r²SCAN+rVV10 relaxation of a slab in our DFT code (364 atoms): 1,564 s on 60 vCPUs (AMD EPYC).", "r²SCAN+rVV10 single point of a slab in our DFT code (364 atoms): 484 s on 60 vCPUs (AMD EPYC).", "r²SCAN+rVV10 relaxation of a slab in our DFT code, 2 runs (144 to 220 atoms): 254 to 396 s each on 16 vCPUs (AMD EPYC, Intel Xeon).", "r²SCAN+rVV10 single point of a slab in our DFT code, 2 runs (144 to 220 atoms): 89 to 514 s each on 16 vCPUs (Intel Xeon).", "r²SCAN+rVV10 relaxation of a slab in our DFT code, with no result as it stopped with an error, 2 runs: 488 to 598 s each on 16 vCPUs (Intel Xeon)."]}